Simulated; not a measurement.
{"formula": "Y6Si5", "space_group": "Ibam", "property": "electric field gradients and quadrupole couplings", "method": {"name": "r²SCAN", "program": "dft", "known_error": "In our tests on 74 crystals, 83 quadrupole couplings of various elements lay typically 10% from the measured ones, and within 25% four times in five, though small ones can be far off."}, "notes": ["The gradients are for atoms at rest. Vzz is the tensor's principal value of largest size. A site's number counts its element's sites in the structure's order."], "caution": "Some of these results are doubtful; see the notes after them.", "values": {"sites": {"Y1": {"Vzz_1e21_V_per_m2": 4.59, "asymmetry": 0.43}, "Y2": {"Vzz_1e21_V_per_m2": -8.42, "asymmetry": 0.13}, "Y3": {"Vzz_1e21_V_per_m2": 6.6, "asymmetry": 0.43}, "Si1": {"Vzz_1e21_V_per_m2": 6.41, "asymmetry": 0.29, "Vzz_axis": "along c (towards a neighbouring Si)"}, "Si2": {"Vzz_1e21_V_per_m2": 4.08, "asymmetry": 0.69, "Vzz_axis": "along c"}, "Si3": {"Vzz_1e21_V_per_m2": -2.47, "asymmetry": 0.8, "Vzz_axis": "at 40° to its shortest bond (to Y)"}}}, "structure": {"cell": {"a": 8.696, "b": 19.178, "c": 6.286}, "sites": [["Y", "8g", 0, 0.3022, 0.25], ["Y", "8j", 0.1154, 0.1367, 0], ["Y", "8j", 0.2273, 0.4458, 0], ["Si", "4a", 0, 0, 0.25], ["Si", "8j", 0.0942, 0.5807, 0], ["Si", "8j", 0.1935, 0.7978, 0]], "relaxed_in": "r²SCAN", "starting_structure": "a guess, made by putting other elements into a known structure and scaling its cell"}, "ground_state": {"method": "r²SCAN", "program": "dft", "energy_above_hull_meV_per_atom": 116, "magnetic_order": "none"}, "notes_on_the_results": {"notes": ["By Löwdin's projections, Si1's p orbital along the axis of Vzz holds 0.83 electrons, and the two across it 1.17 each on average; Si2's p orbital along the axis of Vzz holds 0.97 electrons, and the two across it 1.09 each on average; Si3's p orbital along the axis of Vzz holds 1.14 electrons, and the two across it 1.08 each on average. These counts move charge from anions to cations, so they compare only between sites with like neighbours, and to about 0.03 electron. In our tests such counts followed large changes of a gradient, but not always those of about 10%.", "At Y1, Y2 and Y3, a coarser mesh of k-points may change the gradient by up to a quarter, or by 0.04 × 10²¹ V/m² where it is small.", "Where the asymmetry is near 1, Vzz's sign and axis say little."]}, "run_times": {"this_property": ["r²SCAN single point with electric field gradients, 2 runs (22 atoms): 11 s (200 k-points) and 20 s (384 k-points) on 16 vCPUs (AMD EPYC).", "r²SCAN single point (22 atoms, 200 k-points): 19 s on 16 vCPUs (AMD EPYC).", "Together these used 13 vCPU-minutes."]}}